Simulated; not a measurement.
{"series": "Thermal ALD on Ir(111) with CH3CH(CH3)OH", "what_changes": "the metal's precursor", "about": "These values are gathered from the members' own records, and the series may have further members that aren't given here. A pair of members is compared in the methods that have both. The methods disagree on it if two put it in opposite orders, each by more than any stated margin, and it's otherwise too close to tell if one is within that margin. Signs are counted likewise. A percentage is null where the mean size is within the margin. Agreement between methods doesn't show that they're right.", "quantities": [{"quantity": "the lowest temperature at which the film grows, limited or not, in K", "methods_and_checks": ["Our own mean-field simulations of thermal ALD on one face of the film, every 25 °C from 50 to 650 °C, with rate constants from plane-wave DFT: rev-vdW-DF2's structures and vibrations, and each functional's single points. Doses are 10 Pa of the precursor for 2 s and 100 Pa of each co-reactant for 10 s. optB88-vdW is close kin to rev-vdW-DF2, and RPBE has no dispersion, which can give a molecule a false barrier to landing. The model has only the film's own surface and buries free carbon only where a quantity says so, so it can miss the decomposition that ends a real window. It assumes that by-products never return, so that an uphill cycle can run, that a dose of Si or B limits itself, and that just one layer of a compound film can react in a cycle, and mixes freely. It also assumes that H and a co-reactant's own species don't crowd the precursor's, though in DFT's layers they do. Many windows rest on that, so a note gives rev-vdW-DF2's value with shared crowding where it differs. Each cycle has its own list of steps, whose choice can change a carbon-bearing precursor's growth hundreds of times, and decide whether there is any. A full layer can jam, since a step's products need their whole size in it, which can give a false lack of growth. Growth can be very sensitive to those sizes: making one residue 7% smaller cut one cycle's a hundredfold, and giving fragments that differ only in H their own sizes, in place of one, moved some onsets by over 200 K, in several functionals alike. Growth counts as the film's where it's near its composition, the precursor doesn't go on depositing with its residues, and no one foreign solid stays favoured, with over one atom a nm² of its foreign elements on the face, through all the doses (in unlimited growth, the precursor's) of the last cycle, or of most of the last ones where they swing. One usually is after some dose, so a real film may be impure. Growth doesn't count as self-limited where a longer dose of the precursor, or of a co-reactant with Al or Zn, was found to raise the deposit steeply, to several layers. All four functionals put every checked deposition from a halide, a carbonyl or RuO4 too far uphill, by about half of its enthalpy's mean size, so a lack of growth, or etching, may be false even where they agree. This model missed our pass mark against published processes (70% of each outcome right, and temperatures within 50 K, better than guessing their median and 75% in order). So did an earlier version, whose cases guided its changes. It ran at its own doses, on flat faces, and is fitted to no case, but wasn't built blind to any. Growth counted, self-limited or not, at any temperature that the paper tried, unless one foreign solid stayed favoured. The figures are rev-vdW-DF2's. Its new cases are too few for a pass. Of 6 processes that grew the metal, it grew it in 3, but all of those are just old cases with one more dose. In 6 that grew an oxide or a nitride, it grew no metal, but nothing else either. For 7 precursors, its temperatures of decomposition were a mean 219 K from the published ones (42% of the absolute temperature; +162 K with its sign), or 120 K (23%; +40 K) if their carbon can become graphite, against 85 K for guessing their median. Many of the published ones are only upper bounds, and one is disputed. On the old cases, which are no test of the changes, it grew the metal in 19 of the 24 that did (RPBE in 4, and rev-vdW-DF2 in 2 if every adsorbate crowds every other), and wrongly in 3 of the 11 that didn't. It was off by 78 K (16%; +58 K) in 18 lowest reported temperatures of growth, against 47 K for guessing, and by 267 K (50%; +255 K) in 8 of decomposition, or 126 K (24%; +37 K) with graphite, against 86 K. Temperatures outside 50 to 650 °C count as those ends, and without graphite 9 of the 15 precursors didn't decompose below 650 °C. Most of the processes that grew the metal burn the ligands of Ru, Rh or Ir, and none confirms the model's growth from a chloride, or of a silicide or an aluminide. The model also missed our pass mark on published processes for Co, Cu, Ni, Pt, W and four nitrides, with no silicide or aluminide among them. They were listed beforehand, but the model was then changed after runs on closely related cycles, and a few weren't calculated. In rev-vdW-DF2 it grew the metal in 13 of 15 that did (7 if every adsorbate crowds every other, and 4 in RPBE), though two of those were only a Cu precursor's own decomposition. The count stayed at 13 until more of nitrogen's steps were added, which made it 14, but that came after these results had been seen, so the gain is no test. It grew the metal in just 2 of 12 more that had been set aside as poorer tests. It grew a conducting nitride in 2 of 10 that did, and only from 450 °C. Of 28 that gave an oxide, another nitride or nothing, it wrongly grew the conductor in 11 (4 with that crowding), and nothing in 14. With O₂ or O₃ as the only co-reactant, all 12 processes of Co, Cu, Ni and W really gave oxides, but it gave the metal in 7. It was off by a mean 122 K (23% of the absolute temperature; +89 K with its sign) in 11 lowest reported temperatures of growth, most of all on the nitrides, against 79 K for guessing their median. In 11 temperatures of decomposition, many only bounds and none on Cu or Ni, it was off by 264 K (51%; +264 K), or 135 K (26%; +84 K) with graphite, against 66 K. Those figures count as 650 °C the 2 that didn't grow below that, and the 7 that didn't decompose (1 with graphite)."], "members": [{"member": "Ir(C2H4)2(acac)", "note": "None up to 923 K in rev-vdW-DF2, r²SCAN+rVV10, optB88-vdW and RPBE. The cycles already deposit from 598 K in rev-vdW-DF2 (solid C), 623 K in r²SCAN+rVV10 (solid C) and 573 K in optB88-vdW (solid C), and only the favouring of that solid keeps this from counting. How much of it would form wasn't calculated. The precursor's carbon has no sink in the model's main runs, so any that stays shuts the face, and limits the growth by assumption. A lack of deposition by the precursor alone, or a window's upper end, is therefore no sign that it's stable. In the other limit, if its carbon can also become graphite with no barrier, which may be too easy, the precursor alone first goes on depositing at 150 °C in rev-vdW-DF2. Only bare C atoms and chains become graphite, so any other fragments can jam the face, and delay that by over 100 K."}, {"member": "Ir(C2H4)2Cp", "note": "None up to 923 K in rev-vdW-DF2, r²SCAN+rVV10, optB88-vdW and RPBE. The cycles already deposit from 923 K in optB88-vdW (solid C), and only the favouring of that solid keeps this from counting. How much of it would form wasn't calculated. The precursor's carbon has no sink in the model's main runs, so any that stays shuts the face, and limits the growth by assumption. A lack of deposition by the precursor alone, or a window's upper end, is therefore no sign that it's stable. In the other limit, if its carbon can also become graphite with no barrier, which may be too easy, the precursor alone first goes on depositing at 400 °C in rev-vdW-DF2. Only bare C atoms and chains become graphite, so any other fragments can jam the face, and delay that by over 100 K."}, {"member": "Ir(CH2CHCH2)(CO)3", "note": "None up to 923 K in rev-vdW-DF2, r²SCAN+rVV10, optB88-vdW and RPBE. The cycles already deposit from 348 K in rev-vdW-DF2 (solid C), 398 K in r²SCAN+rVV10 (solid C), 348 K in optB88-vdW (solid C) and 448 K in RPBE (solid C), and only the favouring of that solid keeps this from counting. How much of it would form wasn't calculated. The precursor's carbon has no sink in the model's main runs, so any that stays shuts the face, and limits the growth by assumption. A lack of deposition by the precursor alone, or a window's upper end, is therefore no sign that it's stable. In the other limit, if its carbon can also become graphite with no barrier, which may be too easy, the precursor alone first goes on depositing at 75 °C in rev-vdW-DF2. Only bare C atoms and chains become graphite, so any other fragments can jam the face, and delay that by over 100 K. "}, {"member": "Ir(CH2CHCH2)3", "note": "None up to 923 K in rev-vdW-DF2, r²SCAN+rVV10, optB88-vdW and RPBE. The cycles already deposit from 648 K in rev-vdW-DF2 (solid C), 573 K in r²SCAN+rVV10 (solid C) and 623 K in optB88-vdW (solid C), and only the favouring of that solid keeps this from counting. How much of it would form wasn't calculated. As the precursor lands, a ligand already lets go of much of its hold on the metal, so its binding includes that, and its first barriers aren't those of the whole molecule. Whether a search finds such a form is partly chance, and can make similar precursors' binding differ by over 2 eV. The precursor's carbon has no sink in the model's main runs, so any that stays shuts the face, and limits the growth by assumption. A lack of deposition by the precursor alone, or a window's upper end, is therefore no sign that it's stable. In the other limit, if its carbon can also become graphite with no barrier, which may be too easy, the precursor alone first goes on depositing at 200 °C in rev-vdW-DF2. Only bare C atoms and chains become graphite, so any other fragments can jam the face, and delay that by over 100 K."}, {"member": "Ir(CH2CHCHCH2)Cp", "note": "None up to 923 K in rev-vdW-DF2, r²SCAN+rVV10, optB88-vdW and RPBE. The cycles already deposit from 848 K in rev-vdW-DF2 (solid C), 848 K in r²SCAN+rVV10 (solid C) and 798 K in optB88-vdW (solid C), and only the favouring of that solid keeps this from counting. How much of it would form wasn't calculated. The precursor's carbon has no sink in the model's main runs, so any that stays shuts the face, and limits the growth by assumption. A lack of deposition by the precursor alone, or a window's upper end, is therefore no sign that it's stable. In the other limit, if its carbon can also become graphite with no barrier, which may be too easy, the precursor alone first goes on depositing at 475 °C in rev-vdW-DF2. Only bare C atoms and chains become graphite, so any other fragments can jam the face, and delay that by over 100 K."}, {"member": "Ir(EtCp)(CO)2", "note": "None up to 923 K in rev-vdW-DF2, r²SCAN+rVV10, optB88-vdW and RPBE. With shared crowding, 373 K. The cycles already deposit from 523 K in rev-vdW-DF2 (solid C), 473 K in optB88-vdW (solid C) and 573 K in RPBE (solid C), and only the favouring of that solid keeps this from counting. How much of it would form wasn't calculated. At 575 °C in rev-vdW-DF2 the deposit rises in step with the precursor's dose, though the precursor alone deposits almost nothing. That run has only the shared steps, and may crowd the precursor's own O, N or Si differently, so either result may be false. As the precursor lands, a ligand already lets go of much of its hold on the metal, so its binding includes that, and its first barriers aren't those of the whole molecule. Whether a search finds such a form is partly chance, and can make similar precursors' binding differ by over 2 eV. The precursor's carbon has no sink in the model's main runs, so any that stays shuts the face, and limits the growth by assumption. A lack of deposition by the precursor alone, or a window's upper end, is therefore no sign that it's stable. In the other limit, if its carbon can also become graphite with no barrier, which may be too easy, the precursor alone first goes on depositing at 225 °C in rev-vdW-DF2. Only bare C atoms and chains become graphite, so any other fragments can jam the face, and delay that by over 100 K. Growth counts as self-limited at 300 to 375 °C in rev-vdW-DF2; 325 to 425 °C in optB88-vdW, though it's unlimited at a lower temperature. Only thresholds tell the two apart, so it may still rise in step with the dose. "}, {"member": "Ir(EtCp)(chd)", "note": "None up to 923 K in rev-vdW-DF2, r²SCAN+rVV10, optB88-vdW and RPBE. The precursor's carbon has no sink in the model's main runs, so any that stays shuts the face, and limits the growth by assumption. A lack of deposition by the precursor alone, or a window's upper end, is therefore no sign that it's stable. In the other limit, if its carbon can also become graphite with no barrier, which may be too easy, the precursor alone first goes on depositing at 350 °C in rev-vdW-DF2. Only bare C atoms and chains become graphite, so any other fragments can jam the face, and delay that by over 100 K."}, {"member": "Ir(EtCp)(cod)", "note": "None up to 923 K in rev-vdW-DF2, r²SCAN+rVV10, optB88-vdW and RPBE. The precursor's carbon has no sink in the model's main runs, so any that stays shuts the face, and limits the growth by assumption. A lack of deposition by the precursor alone, or a window's upper end, is therefore no sign that it's stable. In the other limit, if its carbon can also become graphite with no barrier, which may be too easy, the precursor alone first goes on depositing at 350 °C in rev-vdW-DF2. Only bare C atoms and chains become graphite, so any other fragments can jam the face, and delay that by over 100 K."}, {"member": "Ir(Me-amd)(CO)2", "note": "None up to 923 K in rev-vdW-DF2, r²SCAN+rVV10 and optB88-vdW. The cycles already deposit from 448 K in rev-vdW-DF2 (solid C), 548 K in r²SCAN+rVV10 (solid C), 448 K in optB88-vdW (solid C) and 473 K in RPBE (solid C), and only the favouring of that solid keeps this from counting. How much of it would form wasn't calculated. The precursor's carbon has no sink in the model's main runs, so any that stays shuts the face, and limits the growth by assumption. A lack of deposition by the precursor alone, or a window's upper end, is therefore no sign that it's stable. In the other limit, if its carbon can also become graphite with no barrier, which may be too easy, the precursor alone first goes on depositing at 175 °C in rev-vdW-DF2. Only bare C atoms and chains become graphite, so any other fragments can jam the face, and delay that by over 100 K. Growth counts as self-limited at 650 °C in RPBE, though it's unlimited at a lower temperature. Only thresholds tell the two apart, so it may still rise in step with the dose.", "RPBE": 923.0}, {"member": "Ir(MeCp)(chd)", "note": "None up to 923 K in rev-vdW-DF2, r²SCAN+rVV10, optB88-vdW and RPBE. The precursor's carbon has no sink in the model's main runs, so any that stays shuts the face, and limits the growth by assumption. A lack of deposition by the precursor alone, or a window's upper end, is therefore no sign that it's stable. In the other limit, if its carbon can also become graphite with no barrier, which may be too easy, the precursor alone first goes on depositing at 425 °C in rev-vdW-DF2. Only bare C atoms and chains become graphite, so any other fragments can jam the face, and delay that by over 100 K."}, {"member": "Ir(MeCp)(cod)", "note": "None up to 923 K in rev-vdW-DF2, r²SCAN+rVV10, optB88-vdW and RPBE. The precursor's carbon has no sink in the model's main runs, so any that stays shuts the face, and limits the growth by assumption. A lack of deposition by the precursor alone, or a window's upper end, is therefore no sign that it's stable. In the other limit, if its carbon can also become graphite with no barrier, which may be too easy, the precursor alone first goes on depositing at 400 °C in rev-vdW-DF2. Only bare C atoms and chains become graphite, so any other fragments can jam the face, and delay that by over 100 K."}, {"member": "Ir(acac)(CO)2", "note": "None up to 923 K in rev-vdW-DF2, r²SCAN+rVV10, optB88-vdW and RPBE. The cycles already deposit from 548 K in rev-vdW-DF2 (solid C), 598 K in r²SCAN+rVV10 (solid C) and 573 K in optB88-vdW (solid C), and only the favouring of that solid keeps this from counting. How much of it would form wasn't calculated. The precursor's carbon has no sink in the model's main runs, so any that stays shuts the face, and limits the growth by assumption. A lack of deposition by the precursor alone, or a window's upper end, is therefore no sign that it's stable. In the other limit, if its carbon can also become graphite with no barrier, which may be too easy, the precursor alone first goes on depositing at 175 °C in rev-vdW-DF2. Only bare C atoms and chains become graphite, so any other fragments can jam the face, and delay that by over 100 K."}, {"member": "Ir(acac)3", "note": "None up to 923 K in rev-vdW-DF2, r²SCAN+rVV10, optB88-vdW and RPBE. The precursor's carbon has no sink in the model's main runs, so any that stays shuts the face, and limits the growth by assumption. A lack of deposition by the precursor alone, or a window's upper end, is therefore no sign that it's stable. In the other limit, if its carbon can also become graphite with no barrier, which may be too easy, the precursor alone first goes on depositing at 225 °C in rev-vdW-DF2. Only bare C atoms and chains become graphite, so any other fragments can jam the face, and delay that by over 100 K."}, {"member": "Ir(cod)Cp", "note": "None up to 923 K in rev-vdW-DF2, r²SCAN+rVV10, optB88-vdW and RPBE. The precursor's carbon has no sink in the model's main runs, so any that stays shuts the face, and limits the growth by assumption. A lack of deposition by the precursor alone, or a window's upper end, is therefore no sign that it's stable. In the other limit, if its carbon can also become graphite with no barrier, which may be too easy, the precursor alone first goes on depositing at 450 °C in rev-vdW-DF2. Only bare C atoms and chains become graphite, so any other fragments can jam the face, and delay that by over 100 K."}, {"member": "Ir(hfac)(CO)2", "note": "None up to 923 K in rev-vdW-DF2, r²SCAN+rVV10, optB88-vdW and RPBE. The cycles already deposit from 873 K in rev-vdW-DF2 (solid C), 898 K in r²SCAN+rVV10 (solid C) and 873 K in optB88-vdW (solid C), and only the favouring of that solid keeps this from counting. How much of it would form wasn't calculated. The precursor's carbon has no sink in the model's main runs, so any that stays shuts the face, and limits the growth by assumption. A lack of deposition by the precursor alone, or a window's upper end, is therefore no sign that it's stable. In the other limit, if its carbon can also become graphite with no barrier, which may be too easy, the precursor alone still stops up to 650 °C in rev-vdW-DF2. Other residues, or fragments that don't reach bare C, can still shut the face, so that is no sign of stability either."}, {"member": "IrCl(CO)3", "note": "The precursor's carbon has no sink in the model's main runs, so any that stays shuts the face, and limits the growth by assumption. A lack of deposition by the precursor alone, or a window's upper end, is therefore no sign that it's stable. In the other limit, if its carbon can also become graphite with no barrier, which may be too easy, the precursor alone first goes on depositing at 200 °C in rev-vdW-DF2. Only bare C atoms and chains become graphite, so any other fragments can jam the face, and delay that by over 100 K. IrCl3 (which is assumed to be as volatile as IrI3) leaves as fast as its vapour pressure in the model allows at 525 to 625 °C in rev-vdW-DF2; 575 to 650 °C in r²SCAN+rVV10; 550 to 650 °C in optB88-vdW. That rate is an upper bound, and the pressure can be several powers of ten off, so any etching, onset or end of growth there is unsure. At 200 to 250 °C in rev-vdW-DF2; 250 to 300 °C in r²SCAN+rVV10; 200 to 250 °C in optB88-vdW the face grows under a layer of IrCl3*, whose volatility is assumed and whose size is rough, so that growth may be false.", "rev-vdW-DF2": 473.0, "r²SCAN+rVV10": 523.0, "optB88-vdW": 423.0, "RPBE": 473.0}, {"member": "IrCl3", "note": "In rev-vdW-DF2, if it is as volatile as IrI3, IrCl3's dose is over 10,000 times its vapour pressure at 50 to 600 °C, so it would probably just condense there. The model doesn't let it, so any growth there may be false.", "rev-vdW-DF2": 473.0, "r²SCAN+rVV10": 548.0, "optB88-vdW": 498.0, "RPBE": 473.0}, {"member": "IrCp(CO)2", "note": "None up to 923 K in rev-vdW-DF2, r²SCAN+rVV10, optB88-vdW and RPBE. The cycles already deposit from 898 K in RPBE (solid C), and only the favouring of that solid keeps this from counting. How much of it would form wasn't calculated. As the precursor lands, a ligand already lets go of much of its hold on the metal, so its binding includes that, and its first barriers aren't those of the whole molecule. Whether a search finds such a form is partly chance, and can make similar precursors' binding differ by over 2 eV. The precursor's carbon has no sink in the model's main runs, so any that stays shuts the face, and limits the growth by assumption. A lack of deposition by the precursor alone, or a window's upper end, is therefore no sign that it's stable. In the other limit, if its carbon can also become graphite with no barrier, which may be too easy, the precursor alone first goes on depositing at 450 °C in rev-vdW-DF2. Only bare C atoms and chains become graphite, so any other fragments can jam the face, and delay that by over 100 K."}, {"member": "IrF6", "note": "None up to 923 K in rev-vdW-DF2, r²SCAN+rVV10, optB88-vdW and RPBE. Up to 400 °C the film is etched as IrF4 in only some functionals (325 to 400 °C in RPBE), so that may be their error."}, {"member": "IrH(CO)4", "note": "None up to 923 K in r²SCAN+rVV10. The cycles already deposit from 373 K in r²SCAN+rVV10 (solid C), and only the favouring of that solid keeps this from counting. How much of it would form wasn't calculated. The precursor's carbon has no sink in the model's main runs, so any that stays shuts the face, and limits the growth by assumption. A lack of deposition by the precursor alone, or a window's upper end, is therefore no sign that it's stable. In the other limit, if its carbon can also become graphite with no barrier, which may be too easy, the precursor alone first goes on depositing at 75 °C in rev-vdW-DF2. Only bare C atoms and chains become graphite, so any other fragments can jam the face, and delay that by over 100 K.", "rev-vdW-DF2": 348.0, "optB88-vdW": 348.0, "RPBE": 348.0}, {"member": "IrH(PF3)4", "note": "None up to 923 K in rev-vdW-DF2, optB88-vdW and RPBE. Growth counts as self-limited at 400 to 425 °C in r²SCAN+rVV10, though it's unlimited at a lower temperature. Only thresholds tell the two apart, so it may still rise in step with the dose.", "r²SCAN+rVV10": 373.0}], "agreement": {"margin": 25.0, "all methods but RPBE": {"on_each_member's_sign": {"agree": 3, "disagree": 0}, "on_each_pair's_order": {"agree": 2, "disagree": 0, "too_close_to_tell": 1}}, "all methods": {"on_each_member's_sign": {"agree": 3, "disagree": 0}, "on_each_pair's_order": {"agree": 2, "disagree": 0, "too_close_to_tell": 1}}, "r²SCAN+rVV10 against rev-vdW-DF2": {"on_each_member's_sign": {"agree": 2, "disagree": 0}, "on_each_pair's_order": {"agree": 0, "disagree": 0, "too_close_to_tell": 1}, "mean_difference": 62.5, "mean_absolute_difference_as_percent_of_the_mean_size": 13.2, "mean_absolute_difference_in_changes_between_members_as_percent_of_their_mean_size": null}, "optB88-vdW against rev-vdW-DF2": {"on_each_member's_sign": {"agree": 3, "disagree": 0}, "on_each_pair's_order": {"agree": 2, "disagree": 0, "too_close_to_tell": 1}, "mean_difference": -8.33, "mean_absolute_difference_as_percent_of_the_mean_size": 5.8, "mean_absolute_difference_in_changes_between_members_as_percent_of_their_mean_size": 60.0}, "RPBE against rev-vdW-DF2": {"on_each_member's_sign": {"agree": 3, "disagree": 0}, "on_each_pair's_order": {"agree": 2, "disagree": 0, "too_close_to_tell": 1}, "mean_difference": 0.0, "mean_absolute_difference_as_percent_of_the_mean_size": 0.0, "mean_absolute_difference_in_changes_between_members_as_percent_of_their_mean_size": 0.0}}}, {"quantity": "the lowest temperature at which the precursor by itself goes on depositing its metal, or a carbide, nitride, oxide or phosphide of it, in K", "methods_and_checks": ["Our own mean-field simulations of thermal ALD on one face of the film, every 25 °C from 50 to 650 °C, with rate constants from plane-wave DFT: rev-vdW-DF2's structures and vibrations, and each functional's single points. Doses are 10 Pa of the precursor for 2 s and 100 Pa of each co-reactant for 10 s. optB88-vdW is close kin to rev-vdW-DF2, and RPBE has no dispersion, which can give a molecule a false barrier to landing. The model has only the film's own surface and buries free carbon only where a quantity says so, so it can miss the decomposition that ends a real window. It assumes that by-products never return, so that an uphill cycle can run, that a dose of Si or B limits itself, and that just one layer of a compound film can react in a cycle, and mixes freely. It also assumes that H and a co-reactant's own species don't crowd the precursor's, though in DFT's layers they do. Many windows rest on that, so a note gives rev-vdW-DF2's value with shared crowding where it differs. Each cycle has its own list of steps, whose choice can change a carbon-bearing precursor's growth hundreds of times, and decide whether there is any. A full layer can jam, since a step's products need their whole size in it, which can give a false lack of growth. Growth can be very sensitive to those sizes: making one residue 7% smaller cut one cycle's a hundredfold, and giving fragments that differ only in H their own sizes, in place of one, moved some onsets by over 200 K, in several functionals alike. Growth counts as the film's where it's near its composition, the precursor doesn't go on depositing with its residues, and no one foreign solid stays favoured, with over one atom a nm² of its foreign elements on the face, through all the doses (in unlimited growth, the precursor's) of the last cycle, or of most of the last ones where they swing. One usually is after some dose, so a real film may be impure. Growth doesn't count as self-limited where a longer dose of the precursor, or of a co-reactant with Al or Zn, was found to raise the deposit steeply, to several layers. All four functionals put every checked deposition from a halide, a carbonyl or RuO4 too far uphill, by about half of its enthalpy's mean size, so a lack of growth, or etching, may be false even where they agree. This model missed our pass mark against published processes (70% of each outcome right, and temperatures within 50 K, better than guessing their median and 75% in order). So did an earlier version, whose cases guided its changes. It ran at its own doses, on flat faces, and is fitted to no case, but wasn't built blind to any. Growth counted, self-limited or not, at any temperature that the paper tried, unless one foreign solid stayed favoured. The figures are rev-vdW-DF2's. Its new cases are too few for a pass. Of 6 processes that grew the metal, it grew it in 3, but all of those are just old cases with one more dose. In 6 that grew an oxide or a nitride, it grew no metal, but nothing else either. For 7 precursors, its temperatures of decomposition were a mean 219 K from the published ones (42% of the absolute temperature; +162 K with its sign), or 120 K (23%; +40 K) if their carbon can become graphite, against 85 K for guessing their median. Many of the published ones are only upper bounds, and one is disputed. On the old cases, which are no test of the changes, it grew the metal in 19 of the 24 that did (RPBE in 4, and rev-vdW-DF2 in 2 if every adsorbate crowds every other), and wrongly in 3 of the 11 that didn't. It was off by 78 K (16%; +58 K) in 18 lowest reported temperatures of growth, against 47 K for guessing, and by 267 K (50%; +255 K) in 8 of decomposition, or 126 K (24%; +37 K) with graphite, against 86 K. Temperatures outside 50 to 650 °C count as those ends, and without graphite 9 of the 15 precursors didn't decompose below 650 °C. Most of the processes that grew the metal burn the ligands of Ru, Rh or Ir, and none confirms the model's growth from a chloride, or of a silicide or an aluminide. The model also missed our pass mark on published processes for Co, Cu, Ni, Pt, W and four nitrides, with no silicide or aluminide among them. They were listed beforehand, but the model was then changed after runs on closely related cycles, and a few weren't calculated. In rev-vdW-DF2 it grew the metal in 13 of 15 that did (7 if every adsorbate crowds every other, and 4 in RPBE), though two of those were only a Cu precursor's own decomposition. The count stayed at 13 until more of nitrogen's steps were added, which made it 14, but that came after these results had been seen, so the gain is no test. It grew the metal in just 2 of 12 more that had been set aside as poorer tests. It grew a conducting nitride in 2 of 10 that did, and only from 450 °C. Of 28 that gave an oxide, another nitride or nothing, it wrongly grew the conductor in 11 (4 with that crowding), and nothing in 14. With O₂ or O₃ as the only co-reactant, all 12 processes of Co, Cu, Ni and W really gave oxides, but it gave the metal in 7. It was off by a mean 122 K (23% of the absolute temperature; +89 K with its sign) in 11 lowest reported temperatures of growth, most of all on the nitrides, against 79 K for guessing their median. In 11 temperatures of decomposition, many only bounds and none on Cu or Ni, it was off by 264 K (51%; +264 K), or 135 K (26%; +84 K) with graphite, against 66 K. Those figures count as 650 °C the 2 that didn't grow below that, and the 7 that didn't decompose (1 with graphite)."], "members": [{"member": "Ir(C2H4)2(acac)", "note": "No temperature can be given in RPBE. The precursor's carbon has no sink in the model's main runs, so any that stays shuts the face, and limits the growth by assumption. A lack of deposition by the precursor alone, or a window's upper end, is therefore no sign that it's stable. In the other limit, if its carbon can also become graphite with no barrier, which may be too easy, the precursor alone first goes on depositing at 150 °C in rev-vdW-DF2. Only bare C atoms and chains become graphite, so any other fragments can jam the face, and delay that by over 100 K.", "rev-vdW-DF2": 623.0, "r²SCAN+rVV10": 648.0, "optB88-vdW": 598.0}, {"member": "Ir(C2H4)2Cp", "note": "No temperature can be given in rev-vdW-DF2, r²SCAN+rVV10, optB88-vdW and RPBE. The precursor's carbon has no sink in the model's main runs, so any that stays shuts the face, and limits the growth by assumption. A lack of deposition by the precursor alone, or a window's upper end, is therefore no sign that it's stable. In the other limit, if its carbon can also become graphite with no barrier, which may be too easy, the precursor alone first goes on depositing at 400 °C in rev-vdW-DF2. Only bare C atoms and chains become graphite, so any other fragments can jam the face, and delay that by over 100 K."}, {"member": "Ir(CH2CHCH2)(CO)3", "note": "With shared crowding, 373 K. The precursor's carbon has no sink in the model's main runs, so any that stays shuts the face, and limits the growth by assumption. A lack of deposition by the precursor alone, or a window's upper end, is therefore no sign that it's stable. In the other limit, if its carbon can also become graphite with no barrier, which may be too easy, the precursor alone first goes on depositing at 75 °C in rev-vdW-DF2. Only bare C atoms and chains become graphite, so any other fragments can jam the face, and delay that by over 100 K.", "rev-vdW-DF2": 348.0, "r²SCAN+rVV10": 373.0, "optB88-vdW": 348.0, "RPBE": 473.0}, {"member": "Ir(CH2CHCH2)3", "note": "No temperature can be given in RPBE. With shared crowding, 623 K. As the precursor lands, a ligand already lets go of much of its hold on the metal, so its binding includes that, and its first barriers aren't those of the whole molecule. Whether a search finds such a form is partly chance, and can make similar precursors' binding differ by over 2 eV. The precursor's carbon has no sink in the model's main runs, so any that stays shuts the face, and limits the growth by assumption. A lack of deposition by the precursor alone, or a window's upper end, is therefore no sign that it's stable. In the other limit, if its carbon can also become graphite with no barrier, which may be too easy, the precursor alone first goes on depositing at 200 °C in rev-vdW-DF2. Only bare C atoms and chains become graphite, so any other fragments can jam the face, and delay that by over 100 K.", "rev-vdW-DF2": 673.0, "r²SCAN+rVV10": 573.0, "optB88-vdW": 648.0}, {"member": "Ir(CH2CHCHCH2)Cp", "note": "No temperature can be given in RPBE. With shared crowding, 773 K. The precursor's carbon has no sink in the model's main runs, so any that stays shuts the face, and limits the growth by assumption. A lack of deposition by the precursor alone, or a window's upper end, is therefore no sign that it's stable. In the other limit, if its carbon can also become graphite with no barrier, which may be too easy, the precursor alone first goes on depositing at 475 °C in rev-vdW-DF2. Only bare C atoms and chains become graphite, so any other fragments can jam the face, and delay that by over 100 K.", "rev-vdW-DF2": 848.0, "r²SCAN+rVV10": 873.0, "optB88-vdW": 848.0}, {"member": "Ir(EtCp)(CO)2", "note": "No temperature can be given in r²SCAN+rVV10. With shared crowding, 373 K. At 575 °C in rev-vdW-DF2 the deposit rises in step with the precursor's dose, though the precursor alone deposits almost nothing. That run has only the shared steps, and may crowd the precursor's own O, N or Si differently, so either result may be false. As the precursor lands, a ligand already lets go of much of its hold on the metal, so its binding includes that, and its first barriers aren't those of the whole molecule. Whether a search finds such a form is partly chance, and can make similar precursors' binding differ by over 2 eV. The precursor's carbon has no sink in the model's main runs, so any that stays shuts the face, and limits the growth by assumption. A lack of deposition by the precursor alone, or a window's upper end, is therefore no sign that it's stable. In the other limit, if its carbon can also become graphite with no barrier, which may be too easy, the precursor alone first goes on depositing at 225 °C in rev-vdW-DF2. Only bare C atoms and chains become graphite, so any other fragments can jam the face, and delay that by over 100 K.", "rev-vdW-DF2": 523.0, "optB88-vdW": 473.0, "RPBE": 598.0}, {"member": "Ir(EtCp)(chd)", "note": "No temperature can be given in rev-vdW-DF2, r²SCAN+rVV10, optB88-vdW and RPBE. The precursor's carbon has no sink in the model's main runs, so any that stays shuts the face, and limits the growth by assumption. A lack of deposition by the precursor alone, or a window's upper end, is therefore no sign that it's stable. In the other limit, if its carbon can also become graphite with no barrier, which may be too easy, the precursor alone first goes on depositing at 350 °C in rev-vdW-DF2. Only bare C atoms and chains become graphite, so any other fragments can jam the face, and delay that by over 100 K."}, {"member": "Ir(EtCp)(cod)", "note": "No temperature can be given in rev-vdW-DF2, r²SCAN+rVV10, optB88-vdW and RPBE. The precursor's carbon has no sink in the model's main runs, so any that stays shuts the face, and limits the growth by assumption. A lack of deposition by the precursor alone, or a window's upper end, is therefore no sign that it's stable. In the other limit, if its carbon can also become graphite with no barrier, which may be too easy, the precursor alone first goes on depositing at 350 °C in rev-vdW-DF2. Only bare C atoms and chains become graphite, so any other fragments can jam the face, and delay that by over 100 K."}, {"member": "Ir(Me-amd)(CO)2", "note": "With shared crowding, 398 K. The precursor's carbon has no sink in the model's main runs, so any that stays shuts the face, and limits the growth by assumption. A lack of deposition by the precursor alone, or a window's upper end, is therefore no sign that it's stable. In the other limit, if its carbon can also become graphite with no barrier, which may be too easy, the precursor alone first goes on depositing at 175 °C in rev-vdW-DF2. Only bare C atoms and chains become graphite, so any other fragments can jam the face, and delay that by over 100 K.", "rev-vdW-DF2": 523.0, "r²SCAN+rVV10": 548.0, "optB88-vdW": 448.0, "RPBE": 473.0}, {"member": "Ir(MeCp)(chd)", "note": "No temperature can be given in rev-vdW-DF2, r²SCAN+rVV10, optB88-vdW and RPBE. The precursor's carbon has no sink in the model's main runs, so any that stays shuts the face, and limits the growth by assumption. A lack of deposition by the precursor alone, or a window's upper end, is therefore no sign that it's stable. In the other limit, if its carbon can also become graphite with no barrier, which may be too easy, the precursor alone first goes on depositing at 425 °C in rev-vdW-DF2. Only bare C atoms and chains become graphite, so any other fragments can jam the face, and delay that by over 100 K."}, {"member": "Ir(MeCp)(cod)", "note": "No temperature can be given in rev-vdW-DF2, r²SCAN+rVV10, optB88-vdW and RPBE. The precursor's carbon has no sink in the model's main runs, so any that stays shuts the face, and limits the growth by assumption. A lack of deposition by the precursor alone, or a window's upper end, is therefore no sign that it's stable. In the other limit, if its carbon can also become graphite with no barrier, which may be too easy, the precursor alone first goes on depositing at 400 °C in rev-vdW-DF2. Only bare C atoms and chains become graphite, so any other fragments can jam the face, and delay that by over 100 K."}, {"member": "Ir(acac)(CO)2", "note": "No temperature can be given in RPBE. The precursor's carbon has no sink in the model's main runs, so any that stays shuts the face, and limits the growth by assumption. A lack of deposition by the precursor alone, or a window's upper end, is therefore no sign that it's stable. In the other limit, if its carbon can also become graphite with no barrier, which may be too easy, the precursor alone first goes on depositing at 175 °C in rev-vdW-DF2. Only bare C atoms and chains become graphite, so any other fragments can jam the face, and delay that by over 100 K.", "rev-vdW-DF2": 573.0, "r²SCAN+rVV10": 598.0, "optB88-vdW": 573.0}, {"member": "Ir(acac)3", "note": "No temperature can be given in rev-vdW-DF2, r²SCAN+rVV10, optB88-vdW and RPBE. The precursor's carbon has no sink in the model's main runs, so any that stays shuts the face, and limits the growth by assumption. A lack of deposition by the precursor alone, or a window's upper end, is therefore no sign that it's stable. In the other limit, if its carbon can also become graphite with no barrier, which may be too easy, the precursor alone first goes on depositing at 225 °C in rev-vdW-DF2. Only bare C atoms and chains become graphite, so any other fragments can jam the face, and delay that by over 100 K."}, {"member": "Ir(cod)Cp", "note": "No temperature can be given in rev-vdW-DF2, r²SCAN+rVV10, optB88-vdW and RPBE. With shared crowding, 923 K. The precursor's carbon has no sink in the model's main runs, so any that stays shuts the face, and limits the growth by assumption. A lack of deposition by the precursor alone, or a window's upper end, is therefore no sign that it's stable. In the other limit, if its carbon can also become graphite with no barrier, which may be too easy, the precursor alone first goes on depositing at 450 °C in rev-vdW-DF2. Only bare C atoms and chains become graphite, so any other fragments can jam the face, and delay that by over 100 K."}, {"member": "Ir(hfac)(CO)2", "note": "No temperature can be given in rev-vdW-DF2, r²SCAN+rVV10, optB88-vdW and RPBE. The precursor's carbon has no sink in the model's main runs, so any that stays shuts the face, and limits the growth by assumption. A lack of deposition by the precursor alone, or a window's upper end, is therefore no sign that it's stable. In the other limit, if its carbon can also become graphite with no barrier, which may be too easy, the precursor alone still stops up to 650 °C in rev-vdW-DF2. Other residues, or fragments that don't reach bare C, can still shut the face, so that is no sign of stability either."}, {"member": "IrCl(CO)3", "note": "The precursor's carbon has no sink in the model's main runs, so any that stays shuts the face, and limits the growth by assumption. A lack of deposition by the precursor alone, or a window's upper end, is therefore no sign that it's stable. In the other limit, if its carbon can also become graphite with no barrier, which may be too easy, the precursor alone first goes on depositing at 200 °C in rev-vdW-DF2. Only bare C atoms and chains become graphite, so any other fragments can jam the face, and delay that by over 100 K. IrCl3 (which is assumed to be as volatile as IrI3) leaves as fast as its vapour pressure in the model allows at 525 to 600 °C in rev-vdW-DF2; 575 to 650 °C in r²SCAN+rVV10; 550 to 650 °C in optB88-vdW. That rate is an upper bound, and the pressure can be several powers of ten off, so any etching, onset or end of growth there is unsure.", "rev-vdW-DF2": 473.0, "r²SCAN+rVV10": 523.0, "optB88-vdW": 498.0, "RPBE": 498.0}, {"member": "IrCl3", "note": "In rev-vdW-DF2, if it is as volatile as IrI3, IrCl3's dose is over 10,000 times its vapour pressure at 50 to 600 °C, so it would probably just condense there. The model doesn't let it, so any growth there may be false.", "rev-vdW-DF2": 498.0, "r²SCAN+rVV10": 548.0, "optB88-vdW": 498.0, "RPBE": 498.0}, {"member": "IrCp(CO)2", "note": "No temperature can be given in rev-vdW-DF2, r²SCAN+rVV10, optB88-vdW and RPBE. As the precursor lands, a ligand already lets go of much of its hold on the metal, so its binding includes that, and its first barriers aren't those of the whole molecule. Whether a search finds such a form is partly chance, and can make similar precursors' binding differ by over 2 eV. The precursor's carbon has no sink in the model's main runs, so any that stays shuts the face, and limits the growth by assumption. A lack of deposition by the precursor alone, or a window's upper end, is therefore no sign that it's stable. In the other limit, if its carbon can also become graphite with no barrier, which may be too easy, the precursor alone first goes on depositing at 450 °C in rev-vdW-DF2. Only bare C atoms and chains become graphite, so any other fragments can jam the face, and delay that by over 100 K."}, {"member": "IrF6", "note": "None up to 923 K in rev-vdW-DF2, r²SCAN+rVV10, optB88-vdW and RPBE."}, {"member": "IrH(CO)4", "note": "With shared crowding, 373 K. The precursor's carbon has no sink in the model's main runs, so any that stays shuts the face, and limits the growth by assumption. A lack of deposition by the precursor alone, or a window's upper end, is therefore no sign that it's stable. In the other limit, if its carbon can also become graphite with no barrier, which may be too easy, the precursor alone first goes on depositing at 75 °C in rev-vdW-DF2. Only bare C atoms and chains become graphite, so any other fragments can jam the face, and delay that by over 100 K.", "rev-vdW-DF2": 348.0, "r²SCAN+rVV10": 373.0, "optB88-vdW": 348.0, "RPBE": 348.0}, {"member": "IrH(PF3)4", "note": "None up to 923 K in rev-vdW-DF2 and RPBE.", "r²SCAN+rVV10": 373.0, "optB88-vdW": 448.0}], "agreement": {"margin": 25.0, "all methods but RPBE": {"on_each_member's_sign": {"agree": 11, "disagree": 0}, "on_each_pair's_order": {"agree": 39, "disagree": 2, "too_close_to_tell": 13}}, "all methods": {"on_each_member's_sign": {"agree": 11, "disagree": 0}, "on_each_pair's_order": {"agree": 36, "disagree": 2, "too_close_to_tell": 16}}, "rev-vdW-DF2 against optB88-vdW": {"on_each_member's_sign": {"agree": 10, "disagree": 0}, "on_each_pair's_order": {"agree": 37, "disagree": 1, "too_close_to_tell": 7}, "mean_difference": 15.0, "mean_absolute_difference_as_percent_of_the_mean_size": 3.8, "mean_absolute_difference_in_changes_between_members_as_percent_of_their_mean_size": 19.0}, "r²SCAN+rVV10 against optB88-vdW": {"on_each_member's_sign": {"agree": 10, "disagree": 0}, "on_each_pair's_order": {"agree": 33, "disagree": 1, "too_close_to_tell": 11}, "mean_difference": 17.5, "mean_absolute_difference_as_percent_of_the_mean_size": 9.0, "mean_absolute_difference_in_changes_between_members_as_percent_of_their_mean_size": 33.3}, "RPBE against optB88-vdW": {"on_each_member's_sign": {"agree": 6, "disagree": 0}, "on_each_pair's_order": {"agree": 5, "disagree": 0, "too_close_to_tell": 10}, "mean_difference": 45.8, "mean_absolute_difference_as_percent_of_the_mean_size": 10.5, "mean_absolute_difference_in_changes_between_members_as_percent_of_their_mean_size": 83.7}}}, {"quantity": "the lowest temperature at which one dose of the precursor by itself leaves a C atom a nm² in broken ligands, in K", "methods_and_checks": ["Our own mean-field simulations of thermal ALD on one face of the film, every 25 °C from 50 to 650 °C, with rate constants from plane-wave DFT: rev-vdW-DF2's structures and vibrations, and each functional's single points. Doses are 10 Pa of the precursor for 2 s and 100 Pa of each co-reactant for 10 s. optB88-vdW is close kin to rev-vdW-DF2, and RPBE has no dispersion, which can give a molecule a false barrier to landing. The model has only the film's own surface and buries free carbon only where a quantity says so, so it can miss the decomposition that ends a real window. It assumes that by-products never return, so that an uphill cycle can run, that a dose of Si or B limits itself, and that just one layer of a compound film can react in a cycle, and mixes freely. It also assumes that H and a co-reactant's own species don't crowd the precursor's, though in DFT's layers they do. Many windows rest on that, so a note gives rev-vdW-DF2's value with shared crowding where it differs. Each cycle has its own list of steps, whose choice can change a carbon-bearing precursor's growth hundreds of times, and decide whether there is any. A full layer can jam, since a step's products need their whole size in it, which can give a false lack of growth. Growth can be very sensitive to those sizes: making one residue 7% smaller cut one cycle's a hundredfold, and giving fragments that differ only in H their own sizes, in place of one, moved some onsets by over 200 K, in several functionals alike. Growth counts as the film's where it's near its composition, the precursor doesn't go on depositing with its residues, and no one foreign solid stays favoured, with over one atom a nm² of its foreign elements on the face, through all the doses (in unlimited growth, the precursor's) of the last cycle, or of most of the last ones where they swing. One usually is after some dose, so a real film may be impure. Growth doesn't count as self-limited where a longer dose of the precursor, or of a co-reactant with Al or Zn, was found to raise the deposit steeply, to several layers. All four functionals put every checked deposition from a halide, a carbonyl or RuO4 too far uphill, by about half of its enthalpy's mean size, so a lack of growth, or etching, may be false even where they agree. This model missed our pass mark against published processes (70% of each outcome right, and temperatures within 50 K, better than guessing their median and 75% in order). So did an earlier version, whose cases guided its changes. It ran at its own doses, on flat faces, and is fitted to no case, but wasn't built blind to any. Growth counted, self-limited or not, at any temperature that the paper tried, unless one foreign solid stayed favoured. The figures are rev-vdW-DF2's. Its new cases are too few for a pass. Of 6 processes that grew the metal, it grew it in 3, but all of those are just old cases with one more dose. In 6 that grew an oxide or a nitride, it grew no metal, but nothing else either. For 7 precursors, its temperatures of decomposition were a mean 219 K from the published ones (42% of the absolute temperature; +162 K with its sign), or 120 K (23%; +40 K) if their carbon can become graphite, against 85 K for guessing their median. Many of the published ones are only upper bounds, and one is disputed. On the old cases, which are no test of the changes, it grew the metal in 19 of the 24 that did (RPBE in 4, and rev-vdW-DF2 in 2 if every adsorbate crowds every other), and wrongly in 3 of the 11 that didn't. It was off by 78 K (16%; +58 K) in 18 lowest reported temperatures of growth, against 47 K for guessing, and by 267 K (50%; +255 K) in 8 of decomposition, or 126 K (24%; +37 K) with graphite, against 86 K. Temperatures outside 50 to 650 °C count as those ends, and without graphite 9 of the 15 precursors didn't decompose below 650 °C. Most of the processes that grew the metal burn the ligands of Ru, Rh or Ir, and none confirms the model's growth from a chloride, or of a silicide or an aluminide. The model also missed our pass mark on published processes for Co, Cu, Ni, Pt, W and four nitrides, with no silicide or aluminide among them. They were listed beforehand, but the model was then changed after runs on closely related cycles, and a few weren't calculated. In rev-vdW-DF2 it grew the metal in 13 of 15 that did (7 if every adsorbate crowds every other, and 4 in RPBE), though two of those were only a Cu precursor's own decomposition. The count stayed at 13 until more of nitrogen's steps were added, which made it 14, but that came after these results had been seen, so the gain is no test. It grew the metal in just 2 of 12 more that had been set aside as poorer tests. It grew a conducting nitride in 2 of 10 that did, and only from 450 °C. Of 28 that gave an oxide, another nitride or nothing, it wrongly grew the conductor in 11 (4 with that crowding), and nothing in 14. With O₂ or O₃ as the only co-reactant, all 12 processes of Co, Cu, Ni and W really gave oxides, but it gave the metal in 7. It was off by a mean 122 K (23% of the absolute temperature; +89 K with its sign) in 11 lowest reported temperatures of growth, most of all on the nitrides, against 79 K for guessing their median. In 11 temperatures of decomposition, many only bounds and none on Cu or Ni, it was off by 264 K (51%; +264 K), or 135 K (26%; +84 K) with graphite, against 66 K. Those figures count as 650 °C the 2 that didn't grow below that, and the 7 that didn't decompose (1 with graphite)."], "members": [{"member": "Ir(C2H4)2(acac)", "note": "None up to 923 K in RPBE. Perhaps lower in rev-vdW-DF2, r²SCAN+rVV10 and optB88-vdW. The precursor's carbon has no sink in the model's main runs, so any that stays shuts the face, and limits the growth by assumption. A lack of deposition by the precursor alone, or a window's upper end, is therefore no sign that it's stable. In the other limit, if its carbon can also become graphite with no barrier, which may be too easy, the precursor alone first goes on depositing at 150 °C in rev-vdW-DF2. Only bare C atoms and chains become graphite, so any other fragments can jam the face, and delay that by over 100 K."}, {"member": "Ir(C2H4)2Cp", "note": "None up to 923 K in RPBE. Perhaps lower in rev-vdW-DF2, r²SCAN+rVV10 and optB88-vdW. The precursor's carbon has no sink in the model's main runs, so any that stays shuts the face, and limits the growth by assumption. A lack of deposition by the precursor alone, or a window's upper end, is therefore no sign that it's stable. In the other limit, if its carbon can also become graphite with no barrier, which may be too easy, the precursor alone first goes on depositing at 400 °C in rev-vdW-DF2. Only bare C atoms and chains become graphite, so any other fragments can jam the face, and delay that by over 100 K."}, {"member": "Ir(CH2CHCH2)(CO)3", "note": "Perhaps lower in rev-vdW-DF2, r²SCAN+rVV10 and optB88-vdW. With shared crowding, 398 K. The precursor's carbon has no sink in the model's main runs, so any that stays shuts the face, and limits the growth by assumption. A lack of deposition by the precursor alone, or a window's upper end, is therefore no sign that it's stable. In the other limit, if its carbon can also become graphite with no barrier, which may be too easy, the precursor alone first goes on depositing at 75 °C in rev-vdW-DF2. Only bare C atoms and chains become graphite, so any other fragments can jam the face, and delay that by over 100 K.", "RPBE": 498.0}, {"member": "Ir(CH2CHCH2)3", "note": "None up to 923 K in RPBE. Perhaps lower in rev-vdW-DF2, r²SCAN+rVV10 and optB88-vdW. As the precursor lands, a ligand already lets go of much of its hold on the metal, so its binding includes that, and its first barriers aren't those of the whole molecule. Whether a search finds such a form is partly chance, and can make similar precursors' binding differ by over 2 eV. The precursor's carbon has no sink in the model's main runs, so any that stays shuts the face, and limits the growth by assumption. A lack of deposition by the precursor alone, or a window's upper end, is therefore no sign that it's stable. In the other limit, if its carbon can also become graphite with no barrier, which may be too easy, the precursor alone first goes on depositing at 200 °C in rev-vdW-DF2. Only bare C atoms and chains become graphite, so any other fragments can jam the face, and delay that by over 100 K."}, {"member": "Ir(CH2CHCHCH2)Cp", "note": "None up to 923 K in RPBE. Perhaps lower in rev-vdW-DF2, r²SCAN+rVV10 and optB88-vdW. The precursor's carbon has no sink in the model's main runs, so any that stays shuts the face, and limits the growth by assumption. A lack of deposition by the precursor alone, or a window's upper end, is therefore no sign that it's stable. In the other limit, if its carbon can also become graphite with no barrier, which may be too easy, the precursor alone first goes on depositing at 475 °C in rev-vdW-DF2. Only bare C atoms and chains become graphite, so any other fragments can jam the face, and delay that by over 100 K."}, {"member": "Ir(EtCp)(CO)2", "note": "Perhaps lower in rev-vdW-DF2, r²SCAN+rVV10 and optB88-vdW. At 575 °C in rev-vdW-DF2 the deposit rises in step with the precursor's dose, though the precursor alone deposits almost nothing. That run has only the shared steps, and may crowd the precursor's own O, N or Si differently, so either result may be false. As the precursor lands, a ligand already lets go of much of its hold on the metal, so its binding includes that, and its first barriers aren't those of the whole molecule. Whether a search finds such a form is partly chance, and can make similar precursors' binding differ by over 2 eV. The precursor's carbon has no sink in the model's main runs, so any that stays shuts the face, and limits the growth by assumption. A lack of deposition by the precursor alone, or a window's upper end, is therefore no sign that it's stable. In the other limit, if its carbon can also become graphite with no barrier, which may be too easy, the precursor alone first goes on depositing at 225 °C in rev-vdW-DF2. Only bare C atoms and chains become graphite, so any other fragments can jam the face, and delay that by over 100 K.", "RPBE": 523.0}, {"member": "Ir(EtCp)(chd)", "note": "None up to 923 K in RPBE. Perhaps lower in rev-vdW-DF2, r²SCAN+rVV10 and optB88-vdW. The precursor's carbon has no sink in the model's main runs, so any that stays shuts the face, and limits the growth by assumption. A lack of deposition by the precursor alone, or a window's upper end, is therefore no sign that it's stable. In the other limit, if its carbon can also become graphite with no barrier, which may be too easy, the precursor alone first goes on depositing at 350 °C in rev-vdW-DF2. Only bare C atoms and chains become graphite, so any other fragments can jam the face, and delay that by over 100 K."}, {"member": "Ir(EtCp)(cod)", "note": "None up to 923 K in RPBE. Perhaps lower in rev-vdW-DF2, r²SCAN+rVV10 and optB88-vdW. The precursor's carbon has no sink in the model's main runs, so any that stays shuts the face, and limits the growth by assumption. A lack of deposition by the precursor alone, or a window's upper end, is therefore no sign that it's stable. In the other limit, if its carbon can also become graphite with no barrier, which may be too easy, the precursor alone first goes on depositing at 350 °C in rev-vdW-DF2. Only bare C atoms and chains become graphite, so any other fragments can jam the face, and delay that by over 100 K."}, {"member": "Ir(Me-amd)(CO)2", "note": "Perhaps lower in rev-vdW-DF2, r²SCAN+rVV10 and optB88-vdW. The precursor's carbon has no sink in the model's main runs, so any that stays shuts the face, and limits the growth by assumption. A lack of deposition by the precursor alone, or a window's upper end, is therefore no sign that it's stable. In the other limit, if its carbon can also become graphite with no barrier, which may be too easy, the precursor alone first goes on depositing at 175 °C in rev-vdW-DF2. Only bare C atoms and chains become graphite, so any other fragments can jam the face, and delay that by over 100 K.", "RPBE": 448.0}, {"member": "Ir(MeCp)(chd)", "note": "None up to 923 K in RPBE. Perhaps lower in rev-vdW-DF2, r²SCAN+rVV10 and optB88-vdW. The precursor's carbon has no sink in the model's main runs, so any that stays shuts the face, and limits the growth by assumption. A lack of deposition by the precursor alone, or a window's upper end, is therefore no sign that it's stable. In the other limit, if its carbon can also become graphite with no barrier, which may be too easy, the precursor alone first goes on depositing at 425 °C in rev-vdW-DF2. Only bare C atoms and chains become graphite, so any other fragments can jam the face, and delay that by over 100 K."}, {"member": "Ir(MeCp)(cod)", "note": "None up to 923 K in RPBE. Perhaps lower in rev-vdW-DF2, r²SCAN+rVV10 and optB88-vdW. The precursor's carbon has no sink in the model's main runs, so any that stays shuts the face, and limits the growth by assumption. A lack of deposition by the precursor alone, or a window's upper end, is therefore no sign that it's stable. In the other limit, if its carbon can also become graphite with no barrier, which may be too easy, the precursor alone first goes on depositing at 400 °C in rev-vdW-DF2. Only bare C atoms and chains become graphite, so any other fragments can jam the face, and delay that by over 100 K."}, {"member": "Ir(acac)(CO)2", "note": "None up to 923 K in RPBE. Perhaps lower in rev-vdW-DF2, r²SCAN+rVV10 and optB88-vdW. The precursor's carbon has no sink in the model's main runs, so any that stays shuts the face, and limits the growth by assumption. A lack of deposition by the precursor alone, or a window's upper end, is therefore no sign that it's stable. In the other limit, if its carbon can also become graphite with no barrier, which may be too easy, the precursor alone first goes on depositing at 175 °C in rev-vdW-DF2. Only bare C atoms and chains become graphite, so any other fragments can jam the face, and delay that by over 100 K."}, {"member": "Ir(acac)3", "note": "None up to 923 K in RPBE. Perhaps lower in rev-vdW-DF2, r²SCAN+rVV10 and optB88-vdW. The precursor's carbon has no sink in the model's main runs, so any that stays shuts the face, and limits the growth by assumption. A lack of deposition by the precursor alone, or a window's upper end, is therefore no sign that it's stable. In the other limit, if its carbon can also become graphite with no barrier, which may be too easy, the precursor alone first goes on depositing at 225 °C in rev-vdW-DF2. Only bare C atoms and chains become graphite, so any other fragments can jam the face, and delay that by over 100 K."}, {"member": "Ir(cod)Cp", "note": "None up to 923 K in RPBE. Perhaps lower in rev-vdW-DF2, r²SCAN+rVV10 and optB88-vdW. The precursor's carbon has no sink in the model's main runs, so any that stays shuts the face, and limits the growth by assumption. A lack of deposition by the precursor alone, or a window's upper end, is therefore no sign that it's stable. In the other limit, if its carbon can also become graphite with no barrier, which may be too easy, the precursor alone first goes on depositing at 450 °C in rev-vdW-DF2. Only bare C atoms and chains become graphite, so any other fragments can jam the face, and delay that by over 100 K."}, {"member": "Ir(hfac)(CO)2", "note": "None up to 923 K in RPBE. Perhaps lower in rev-vdW-DF2, r²SCAN+rVV10 and optB88-vdW. The precursor's carbon has no sink in the model's main runs, so any that stays shuts the face, and limits the growth by assumption. A lack of deposition by the precursor alone, or a window's upper end, is therefore no sign that it's stable. In the other limit, if its carbon can also become graphite with no barrier, which may be too easy, the precursor alone still stops up to 650 °C in rev-vdW-DF2. Other residues, or fragments that don't reach bare C, can still shut the face, so that is no sign of stability either."}, {"member": "IrCl(CO)3", "note": "None up to 923 K in rev-vdW-DF2, r²SCAN+rVV10, optB88-vdW and RPBE. The precursor's carbon has no sink in the model's main runs, so any that stays shuts the face, and limits the growth by assumption. A lack of deposition by the precursor alone, or a window's upper end, is therefore no sign that it's stable. In the other limit, if its carbon can also become graphite with no barrier, which may be too easy, the precursor alone first goes on depositing at 200 °C in rev-vdW-DF2. Only bare C atoms and chains become graphite, so any other fragments can jam the face, and delay that by over 100 K. IrCl3 (which is assumed to be as volatile as IrI3) leaves as fast as its vapour pressure in the model allows at 525 to 600 °C in rev-vdW-DF2; 575 to 650 °C in r²SCAN+rVV10; 550 to 650 °C in optB88-vdW. That rate is an upper bound, and the pressure can be several powers of ten off, so any etching, onset or end of growth there is unsure."}, {"member": "IrCp(CO)2", "note": "Perhaps lower in rev-vdW-DF2, r²SCAN+rVV10 and optB88-vdW. With shared crowding, 373 K. As the precursor lands, a ligand already lets go of much of its hold on the metal, so its binding includes that, and its first barriers aren't those of the whole molecule. Whether a search finds such a form is partly chance, and can make similar precursors' binding differ by over 2 eV. The precursor's carbon has no sink in the model's main runs, so any that stays shuts the face, and limits the growth by assumption. A lack of deposition by the precursor alone, or a window's upper end, is therefore no sign that it's stable. In the other limit, if its carbon can also become graphite with no barrier, which may be too easy, the precursor alone first goes on depositing at 450 °C in rev-vdW-DF2. Only bare C atoms and chains become graphite, so any other fragments can jam the face, and delay that by over 100 K.", "RPBE": 598.0}, {"member": "IrH(CO)4", "note": "None up to 923 K in rev-vdW-DF2, r²SCAN+rVV10, optB88-vdW and RPBE. The precursor's carbon has no sink in the model's main runs, so any that stays shuts the face, and limits the growth by assumption. A lack of deposition by the precursor alone, or a window's upper end, is therefore no sign that it's stable. In the other limit, if its carbon can also become graphite with no barrier, which may be too easy, the precursor alone first goes on depositing at 75 °C in rev-vdW-DF2. Only bare C atoms and chains become graphite, so any other fragments can jam the face, and delay that by over 100 K."}]}, {"quantity": "the lowest temperature at which the precursor by itself goes on depositing if its carbon can also become graphite with no barrier, in K", "methods_and_checks": ["Our own mean-field simulations of thermal ALD on one face of the film, every 25 °C from 50 to 650 °C, with rate constants from plane-wave DFT: rev-vdW-DF2's structures and vibrations, and each functional's single points. Doses are 10 Pa of the precursor for 2 s and 100 Pa of each co-reactant for 10 s. optB88-vdW is close kin to rev-vdW-DF2, and RPBE has no dispersion, which can give a molecule a false barrier to landing. The model has only the film's own surface and buries free carbon only where a quantity says so, so it can miss the decomposition that ends a real window. It assumes that by-products never return, so that an uphill cycle can run, that a dose of Si or B limits itself, and that just one layer of a compound film can react in a cycle, and mixes freely. It also assumes that H and a co-reactant's own species don't crowd the precursor's, though in DFT's layers they do. Many windows rest on that, so a note gives rev-vdW-DF2's value with shared crowding where it differs. Each cycle has its own list of steps, whose choice can change a carbon-bearing precursor's growth hundreds of times, and decide whether there is any. A full layer can jam, since a step's products need their whole size in it, which can give a false lack of growth. Growth can be very sensitive to those sizes: making one residue 7% smaller cut one cycle's a hundredfold, and giving fragments that differ only in H their own sizes, in place of one, moved some onsets by over 200 K, in several functionals alike. Growth counts as the film's where it's near its composition, the precursor doesn't go on depositing with its residues, and no one foreign solid stays favoured, with over one atom a nm² of its foreign elements on the face, through all the doses (in unlimited growth, the precursor's) of the last cycle, or of most of the last ones where they swing. One usually is after some dose, so a real film may be impure. Growth doesn't count as self-limited where a longer dose of the precursor, or of a co-reactant with Al or Zn, was found to raise the deposit steeply, to several layers. All four functionals put every checked deposition from a halide, a carbonyl or RuO4 too far uphill, by about half of its enthalpy's mean size, so a lack of growth, or etching, may be false even where they agree. This model missed our pass mark against published processes (70% of each outcome right, and temperatures within 50 K, better than guessing their median and 75% in order). So did an earlier version, whose cases guided its changes. It ran at its own doses, on flat faces, and is fitted to no case, but wasn't built blind to any. Growth counted, self-limited or not, at any temperature that the paper tried, unless one foreign solid stayed favoured. The figures are rev-vdW-DF2's. Its new cases are too few for a pass. Of 6 processes that grew the metal, it grew it in 3, but all of those are just old cases with one more dose. In 6 that grew an oxide or a nitride, it grew no metal, but nothing else either. For 7 precursors, its temperatures of decomposition were a mean 219 K from the published ones (42% of the absolute temperature; +162 K with its sign), or 120 K (23%; +40 K) if their carbon can become graphite, against 85 K for guessing their median. Many of the published ones are only upper bounds, and one is disputed. On the old cases, which are no test of the changes, it grew the metal in 19 of the 24 that did (RPBE in 4, and rev-vdW-DF2 in 2 if every adsorbate crowds every other), and wrongly in 3 of the 11 that didn't. It was off by 78 K (16%; +58 K) in 18 lowest reported temperatures of growth, against 47 K for guessing, and by 267 K (50%; +255 K) in 8 of decomposition, or 126 K (24%; +37 K) with graphite, against 86 K. Temperatures outside 50 to 650 °C count as those ends, and without graphite 9 of the 15 precursors didn't decompose below 650 °C. Most of the processes that grew the metal burn the ligands of Ru, Rh or Ir, and none confirms the model's growth from a chloride, or of a silicide or an aluminide. The model also missed our pass mark on published processes for Co, Cu, Ni, Pt, W and four nitrides, with no silicide or aluminide among them. They were listed beforehand, but the model was then changed after runs on closely related cycles, and a few weren't calculated. In rev-vdW-DF2 it grew the metal in 13 of 15 that did (7 if every adsorbate crowds every other, and 4 in RPBE), though two of those were only a Cu precursor's own decomposition. The count stayed at 13 until more of nitrogen's steps were added, which made it 14, but that came after these results had been seen, so the gain is no test. It grew the metal in just 2 of 12 more that had been set aside as poorer tests. It grew a conducting nitride in 2 of 10 that did, and only from 450 °C. Of 28 that gave an oxide, another nitride or nothing, it wrongly grew the conductor in 11 (4 with that crowding), and nothing in 14. With O₂ or O₃ as the only co-reactant, all 12 processes of Co, Cu, Ni and W really gave oxides, but it gave the metal in 7. It was off by a mean 122 K (23% of the absolute temperature; +89 K with its sign) in 11 lowest reported temperatures of growth, most of all on the nitrides, against 79 K for guessing their median. In 11 temperatures of decomposition, many only bounds and none on Cu or Ni, it was off by 264 K (51%; +264 K), or 135 K (26%; +84 K) with graphite, against 66 K. Those figures count as 650 °C the 2 that didn't grow below that, and the 7 that didn't decompose (1 with graphite)."], "members": [{"member": "Ir(C2H4)2(acac)", "note": "No temperature can be given in RPBE. With shared crowding, 448 K. The precursor's carbon has no sink in the model's main runs, so any that stays shuts the face, and limits the growth by assumption. A lack of deposition by the precursor alone, or a window's upper end, is therefore no sign that it's stable. In the other limit, if its carbon can also become graphite with no barrier, which may be too easy, the precursor alone first goes on depositing at 150 °C in rev-vdW-DF2. Only bare C atoms and chains become graphite, so any other fragments can jam the face, and delay that by over 100 K.", "rev-vdW-DF2": 423.0, "r²SCAN+rVV10": 473.0, "optB88-vdW": 423.0}, {"member": "Ir(C2H4)2Cp", "note": "No temperature can be given in RPBE. The precursor's carbon has no sink in the model's main runs, so any that stays shuts the face, and limits the growth by assumption. A lack of deposition by the precursor alone, or a window's upper end, is therefore no sign that it's stable. In the other limit, if its carbon can also become graphite with no barrier, which may be too easy, the precursor alone first goes on depositing at 400 °C in rev-vdW-DF2. Only bare C atoms and chains become graphite, so any other fragments can jam the face, and delay that by over 100 K.", "rev-vdW-DF2": 673.0, "r²SCAN+rVV10": 698.0, "optB88-vdW": 673.0}, {"member": "Ir(CH2CHCH2)(CO)3", "note": "With shared crowding, 373 K. The precursor's carbon has no sink in the model's main runs, so any that stays shuts the face, and limits the growth by assumption. A lack of deposition by the precursor alone, or a window's upper end, is therefore no sign that it's stable. In the other limit, if its carbon can also become graphite with no barrier, which may be too easy, the precursor alone first goes on depositing at 75 °C in rev-vdW-DF2. Only bare C atoms and chains become graphite, so any other fragments can jam the face, and delay that by over 100 K.", "rev-vdW-DF2": 348.0, "r²SCAN+rVV10": 373.0, "optB88-vdW": 348.0, "RPBE": 473.0}, {"member": "Ir(CH2CHCH2)3", "note": "No temperature can be given in RPBE. As the precursor lands, a ligand already lets go of much of its hold on the metal, so its binding includes that, and its first barriers aren't those of the whole molecule. Whether a search finds such a form is partly chance, and can make similar precursors' binding differ by over 2 eV. The precursor's carbon has no sink in the model's main runs, so any that stays shuts the face, and limits the growth by assumption. A lack of deposition by the precursor alone, or a window's upper end, is therefore no sign that it's stable. In the other limit, if its carbon can also become graphite with no barrier, which may be too easy, the precursor alone first goes on depositing at 200 °C in rev-vdW-DF2. Only bare C atoms and chains become graphite, so any other fragments can jam the face, and delay that by over 100 K.", "rev-vdW-DF2": 473.0, "r²SCAN+rVV10": 523.0, "optB88-vdW": 473.0}, {"member": "Ir(CH2CHCHCH2)Cp", "note": "No temperature can be given in RPBE. With shared crowding, 723 K. The precursor's carbon has no sink in the model's main runs, so any that stays shuts the face, and limits the growth by assumption. A lack of deposition by the precursor alone, or a window's upper end, is therefore no sign that it's stable. In the other limit, if its carbon can also become graphite with no barrier, which may be too easy, the precursor alone first goes on depositing at 475 °C in rev-vdW-DF2. Only bare C atoms and chains become graphite, so any other fragments can jam the face, and delay that by over 100 K.", "rev-vdW-DF2": 748.0, "r²SCAN+rVV10": 773.0, "optB88-vdW": 748.0}, {"member": "Ir(EtCp)(CO)2", "note": "With shared crowding, 373 K. At 575 °C in rev-vdW-DF2 the deposit rises in step with the precursor's dose, though the precursor alone deposits almost nothing. That run has only the shared steps, and may crowd the precursor's own O, N or Si differently, so either result may be false. As the precursor lands, a ligand already lets go of much of its hold on the metal, so its binding includes that, and its first barriers aren't those of the whole molecule. Whether a search finds such a form is partly chance, and can make similar precursors' binding differ by over 2 eV. The precursor's carbon has no sink in the model's main runs, so any that stays shuts the face, and limits the growth by assumption. A lack of deposition by the precursor alone, or a window's upper end, is therefore no sign that it's stable. In the other limit, if its carbon can also become graphite with no barrier, which may be too easy, the precursor alone first goes on depositing at 225 °C in rev-vdW-DF2. Only bare C atoms and chains become graphite, so any other fragments can jam the face, and delay that by over 100 K.", "rev-vdW-DF2": 498.0, "r²SCAN+rVV10": 573.0, "optB88-vdW": 473.0, "RPBE": 598.0}, {"member": "Ir(EtCp)(chd)", "note": "No temperature can be given in RPBE. The precursor's carbon has no sink in the model's main runs, so any that stays shuts the face, and limits the growth by assumption. A lack of deposition by the precursor alone, or a window's upper end, is therefore no sign that it's stable. In the other limit, if its carbon can also become graphite with no barrier, which may be too easy, the precursor alone first goes on depositing at 350 °C in rev-vdW-DF2. Only bare C atoms and chains become graphite, so any other fragments can jam the face, and delay that by over 100 K.", "rev-vdW-DF2": 623.0, "r²SCAN+rVV10": 673.0, "optB88-vdW": 623.0}, {"member": "Ir(EtCp)(cod)", "note": "No temperature can be given in RPBE. The precursor's carbon has no sink in the model's main runs, so any that stays shuts the face, and limits the growth by assumption. A lack of deposition by the precursor alone, or a window's upper end, is therefore no sign that it's stable. In the other limit, if its carbon can also become graphite with no barrier, which may be too easy, the precursor alone first goes on depositing at 350 °C in rev-vdW-DF2. Only bare C atoms and chains become graphite, so any other fragments can jam the face, and delay that by over 100 K.", "rev-vdW-DF2": 623.0, "r²SCAN+rVV10": 698.0, "optB88-vdW": 623.0}, {"member": "Ir(Me-amd)(CO)2", "note": "With shared crowding, 398 K. The precursor's carbon has no sink in the model's main runs, so any that stays shuts the face, and limits the growth by assumption. A lack of deposition by the precursor alone, or a window's upper end, is therefore no sign that it's stable. In the other limit, if its carbon can also become graphite with no barrier, which may be too easy, the precursor alone first goes on depositing at 175 °C in rev-vdW-DF2. Only bare C atoms and chains become graphite, so any other fragments can jam the face, and delay that by over 100 K.", "rev-vdW-DF2": 448.0, "r²SCAN+rVV10": 498.0, "optB88-vdW": 448.0, "RPBE": 473.0}, {"member": "Ir(MeCp)(chd)", "note": "No temperature can be given in RPBE. With shared crowding, 673 K. The precursor's carbon has no sink in the model's main runs, so any that stays shuts the face, and limits the growth by assumption. A lack of deposition by the precursor alone, or a window's upper end, is therefore no sign that it's stable. In the other limit, if its carbon can also become graphite with no barrier, which may be too easy, the precursor alone first goes on depositing at 425 °C in rev-vdW-DF2. Only bare C atoms and chains become graphite, so any other fragments can jam the face, and delay that by over 100 K.", "rev-vdW-DF2": 698.0, "r²SCAN+rVV10": 748.0, "optB88-vdW": 673.0}, {"member": "Ir(MeCp)(cod)", "note": "No temperature can be given in RPBE. With shared crowding, 648 K. The precursor's carbon has no sink in the model's main runs, so any that stays shuts the face, and limits the growth by assumption. A lack of deposition by the precursor alone, or a window's upper end, is therefore no sign that it's stable. In the other limit, if its carbon can also become graphite with no barrier, which may be too easy, the precursor alone first goes on depositing at 400 °C in rev-vdW-DF2. Only bare C atoms and chains become graphite, so any other fragments can jam the face, and delay that by over 100 K.", "rev-vdW-DF2": 673.0, "r²SCAN+rVV10": 673.0, "optB88-vdW": 773.0}, {"member": "Ir(acac)(CO)2", "note": "The precursor's carbon has no sink in the model's main runs, so any that stays shuts the face, and limits the growth by assumption. A lack of deposition by the precursor alone, or a window's upper end, is therefore no sign that it's stable. In the other limit, if its carbon can also become graphite with no barrier, which may be too easy, the precursor alone first goes on depositing at 175 °C in rev-vdW-DF2. Only bare C atoms and chains become graphite, so any other fragments can jam the face, and delay that by over 100 K.", "rev-vdW-DF2": 448.0, "r²SCAN+rVV10": 473.0, "optB88-vdW": 448.0, "RPBE": 523.0}, {"member": "Ir(acac)3", "note": "No temperature can be given in RPBE. The precursor's carbon has no sink in the model's main runs, so any that stays shuts the face, and limits the growth by assumption. A lack of deposition by the precursor alone, or a window's upper end, is therefore no sign that it's stable. In the other limit, if its carbon can also become graphite with no barrier, which may be too easy, the precursor alone first goes on depositing at 225 °C in rev-vdW-DF2. Only bare C atoms and chains become graphite, so any other fragments can jam the face, and delay that by over 100 K.", "rev-vdW-DF2": 498.0, "r²SCAN+rVV10": 548.0, "optB88-vdW": 498.0}, {"member": "Ir(cod)Cp", "note": "No temperature can be given in RPBE. With shared crowding, 698 K. The precursor's carbon has no sink in the model's main runs, so any that stays shuts the face, and limits the growth by assumption. A lack of deposition by the precursor alone, or a window's upper end, is therefore no sign that it's stable. In the other limit, if its carbon can also become graphite with no barrier, which may be too easy, the precursor alone first goes on depositing at 450 °C in rev-vdW-DF2. Only bare C atoms and chains become graphite, so any other fragments can jam the face, and delay that by over 100 K.", "rev-vdW-DF2": 723.0, "r²SCAN+rVV10": 773.0, "optB88-vdW": 748.0}, {"member": "Ir(hfac)(CO)2", "note": "No temperature can be given in rev-vdW-DF2, r²SCAN+rVV10, optB88-vdW and RPBE. The precursor's carbon has no sink in the model's main runs, so any that stays shuts the face, and limits the growth by assumption. A lack of deposition by the precursor alone, or a window's upper end, is therefore no sign that it's stable. In the other limit, if its carbon can also become graphite with no barrier, which may be too easy, the precursor alone still stops up to 650 °C in rev-vdW-DF2. Other residues, or fragments that don't reach bare C, can still shut the face, so that is no sign of stability either."}, {"member": "IrCl(CO)3", "note": "The precursor's carbon has no sink in the model's main runs, so any that stays shuts the face, and limits the growth by assumption. A lack of deposition by the precursor alone, or a window's upper end, is therefore no sign that it's stable. In the other limit, if its carbon can also become graphite with no barrier, which may be too easy, the precursor alone first goes on depositing at 200 °C in rev-vdW-DF2. Only bare C atoms and chains become graphite, so any other fragments can jam the face, and delay that by over 100 K. IrCl3 (which is assumed to be as volatile as IrI3) leaves as fast as its vapour pressure in the model allows at 525 to 600 °C in rev-vdW-DF2; 575 to 650 °C in r²SCAN+rVV10; 550 to 650 °C in optB88-vdW. That rate is an upper bound, and the pressure can be several powers of ten off, so any etching, onset or end of growth there is unsure.", "rev-vdW-DF2": 473.0, "r²SCAN+rVV10": 523.0, "optB88-vdW": 498.0, "RPBE": 498.0}, {"member": "IrCp(CO)2", "note": "As the precursor lands, a ligand already lets go of much of its hold on the metal, so its binding includes that, and its first barriers aren't those of the whole molecule. Whether a search finds such a form is partly chance, and can make similar precursors' binding differ by over 2 eV. The precursor's carbon has no sink in the model's main runs, so any that stays shuts the face, and limits the growth by assumption. A lack of deposition by the precursor alone, or a window's upper end, is therefore no sign that it's stable. In the other limit, if its carbon can also become graphite with no barrier, which may be too easy, the precursor alone first goes on depositing at 450 °C in rev-vdW-DF2. Only bare C atoms and chains become graphite, so any other fragments can jam the face, and delay that by over 100 K.", "rev-vdW-DF2": 723.0, "r²SCAN+rVV10": 748.0, "optB88-vdW": 723.0, "RPBE": 673.0}, {"member": "IrH(CO)4", "note": "With shared crowding, 373 K. The precursor's carbon has no sink in the model's main runs, so any that stays shuts the face, and limits the growth by assumption. A lack of deposition by the precursor alone, or a window's upper end, is therefore no sign that it's stable. In the other limit, if its carbon can also become graphite with no barrier, which may be too easy, the precursor alone first goes on depositing at 75 °C in rev-vdW-DF2. Only bare C atoms and chains become graphite, so any other fragments can jam the face, and delay that by over 100 K.", "rev-vdW-DF2": 348.0, "r²SCAN+rVV10": 373.0, "optB88-vdW": 348.0, "RPBE": 348.0}], "agreement": {"margin": 25.0, "all methods but RPBE": {"on_each_member's_sign": {"agree": 17, "disagree": 0}, "on_each_pair's_order": {"agree": 103, "disagree": 2, "too_close_to_tell": 31}}, "all methods": {"on_each_member's_sign": {"agree": 17, "disagree": 0}, "on_each_pair's_order": {"agree": 101, "disagree": 2, "too_close_to_tell": 33}}, "r²SCAN+rVV10 against rev-vdW-DF2": {"on_each_member's_sign": {"agree": 17, "disagree": 0}, "on_each_pair's_order": {"agree": 108, "disagree": 0, "too_close_to_tell": 28}, "mean_difference": 41.2, "mean_absolute_difference_as_percent_of_the_mean_size": 7.4, "mean_absolute_difference_in_changes_between_members_as_percent_of_their_mean_size": 13.4}, "optB88-vdW against rev-vdW-DF2": {"on_each_member's_sign": {"agree": 17, "disagree": 0}, "on_each_pair's_order": {"agree": 108, "disagree": 1, "too_close_to_tell": 27}, "mean_difference": 5.88, "mean_absolute_difference_as_percent_of_the_mean_size": 2.1, "mean_absolute_difference_in_changes_between_members_as_percent_of_their_mean_size": 13.9}, "RPBE against rev-vdW-DF2": {"on_each_member's_sign": {"agree": 7, "disagree": 0}, "on_each_pair's_order": {"agree": 14, "disagree": 0, "too_close_to_tell": 7}, "mean_difference": 42.9, "mean_absolute_difference_as_percent_of_the_mean_size": 12.2, "mean_absolute_difference_in_changes_between_members_as_percent_of_their_mean_size": 53.4}}}, {"quantity": "the width of the film's window of self-limited growth up to 400 °C, in K (25 for each temperature in it)", "methods_and_checks": ["Our own mean-field simulations of thermal ALD on one face of the film, every 25 °C from 50 to 650 °C, with rate constants from plane-wave DFT: rev-vdW-DF2's structures and vibrations, and each functional's single points. Doses are 10 Pa of the precursor for 2 s and 100 Pa of each co-reactant for 10 s. optB88-vdW is close kin to rev-vdW-DF2, and RPBE has no dispersion, which can give a molecule a false barrier to landing. The model has only the film's own surface and buries free carbon only where a quantity says so, so it can miss the decomposition that ends a real window. It assumes that by-products never return, so that an uphill cycle can run, that a dose of Si or B limits itself, and that just one layer of a compound film can react in a cycle, and mixes freely. It also assumes that H and a co-reactant's own species don't crowd the precursor's, though in DFT's layers they do. Many windows rest on that, so a note gives rev-vdW-DF2's value with shared crowding where it differs. Each cycle has its own list of steps, whose choice can change a carbon-bearing precursor's growth hundreds of times, and decide whether there is any. A full layer can jam, since a step's products need their whole size in it, which can give a false lack of growth. Growth can be very sensitive to those sizes: making one residue 7% smaller cut one cycle's a hundredfold, and giving fragments that differ only in H their own sizes, in place of one, moved some onsets by over 200 K, in several functionals alike. Growth counts as the film's where it's near its composition, the precursor doesn't go on depositing with its residues, and no one foreign solid stays favoured, with over one atom a nm² of its foreign elements on the face, through all the doses (in unlimited growth, the precursor's) of the last cycle, or of most of the last ones where they swing. One usually is after some dose, so a real film may be impure. Growth doesn't count as self-limited where a longer dose of the precursor, or of a co-reactant with Al or Zn, was found to raise the deposit steeply, to several layers. All four functionals put every checked deposition from a halide, a carbonyl or RuO4 too far uphill, by about half of its enthalpy's mean size, so a lack of growth, or etching, may be false even where they agree. This model missed our pass mark against published processes (70% of each outcome right, and temperatures within 50 K, better than guessing their median and 75% in order). So did an earlier version, whose cases guided its changes. It ran at its own doses, on flat faces, and is fitted to no case, but wasn't built blind to any. Growth counted, self-limited or not, at any temperature that the paper tried, unless one foreign solid stayed favoured. The figures are rev-vdW-DF2's. Its new cases are too few for a pass. Of 6 processes that grew the metal, it grew it in 3, but all of those are just old cases with one more dose. In 6 that grew an oxide or a nitride, it grew no metal, but nothing else either. For 7 precursors, its temperatures of decomposition were a mean 219 K from the published ones (42% of the absolute temperature; +162 K with its sign), or 120 K (23%; +40 K) if their carbon can become graphite, against 85 K for guessing their median. Many of the published ones are only upper bounds, and one is disputed. On the old cases, which are no test of the changes, it grew the metal in 19 of the 24 that did (RPBE in 4, and rev-vdW-DF2 in 2 if every adsorbate crowds every other), and wrongly in 3 of the 11 that didn't. It was off by 78 K (16%; +58 K) in 18 lowest reported temperatures of growth, against 47 K for guessing, and by 267 K (50%; +255 K) in 8 of decomposition, or 126 K (24%; +37 K) with graphite, against 86 K. Temperatures outside 50 to 650 °C count as those ends, and without graphite 9 of the 15 precursors didn't decompose below 650 °C. Most of the processes that grew the metal burn the ligands of Ru, Rh or Ir, and none confirms the model's growth from a chloride, or of a silicide or an aluminide. The model also missed our pass mark on published processes for Co, Cu, Ni, Pt, W and four nitrides, with no silicide or aluminide among them. They were listed beforehand, but the model was then changed after runs on closely related cycles, and a few weren't calculated. In rev-vdW-DF2 it grew the metal in 13 of 15 that did (7 if every adsorbate crowds every other, and 4 in RPBE), though two of those were only a Cu precursor's own decomposition. The count stayed at 13 until more of nitrogen's steps were added, which made it 14, but that came after these results had been seen, so the gain is no test. It grew the metal in just 2 of 12 more that had been set aside as poorer tests. It grew a conducting nitride in 2 of 10 that did, and only from 450 °C. Of 28 that gave an oxide, another nitride or nothing, it wrongly grew the conductor in 11 (4 with that crowding), and nothing in 14. With O₂ or O₃ as the only co-reactant, all 12 processes of Co, Cu, Ni and W really gave oxides, but it gave the metal in 7. It was off by a mean 122 K (23% of the absolute temperature; +89 K with its sign) in 11 lowest reported temperatures of growth, most of all on the nitrides, against 79 K for guessing their median. In 11 temperatures of decomposition, many only bounds and none on Cu or Ni, it was off by 264 K (51%; +264 K), or 135 K (26%; +84 K) with graphite, against 66 K. Those figures count as 650 °C the 2 that didn't grow below that, and the 7 that didn't decompose (1 with graphite)."], "members": [{"member": "Ir(C2H4)2(acac)", "note": "The precursor's carbon has no sink in the model's main runs, so any that stays shuts the face, and limits the growth by assumption. A lack of deposition by the precursor alone, or a window's upper end, is therefore no sign that it's stable. In the other limit, if its carbon can also become graphite with no barrier, which may be too easy, the precursor alone first goes on depositing at 150 °C in rev-vdW-DF2. Only bare C atoms and chains become graphite, so any other fragments can jam the face, and delay that by over 100 K.", "rev-vdW-DF2": 0.0, "r²SCAN+rVV10": 0.0, "optB88-vdW": 0.0, "RPBE": 0.0}, {"member": "Ir(C2H4)2Cp", "note": "The precursor's carbon has no sink in the model's main runs, so any that stays shuts the face, and limits the growth by assumption. A lack of deposition by the precursor alone, or a window's upper end, is therefore no sign that it's stable. In the other limit, if its carbon can also become graphite with no barrier, which may be too easy, the precursor alone first goes on depositing at 400 °C in rev-vdW-DF2. Only bare C atoms and chains become graphite, so any other fragments can jam the face, and delay that by over 100 K.", "rev-vdW-DF2": 0.0, "r²SCAN+rVV10": 0.0, "optB88-vdW": 0.0, "RPBE": 0.0}, {"member": "Ir(CH2CHCH2)(CO)3", "note": "The precursor's carbon has no sink in the model's main runs, so any that stays shuts the face, and limits the growth by assumption. A lack of deposition by the precursor alone, or a window's upper end, is therefore no sign that it's stable. In the other limit, if its carbon can also become graphite with no barrier, which may be too easy, the precursor alone first goes on depositing at 75 °C in rev-vdW-DF2. Only bare C atoms and chains become graphite, so any other fragments can jam the face, and delay that by over 100 K. ", "rev-vdW-DF2": 0.0, "r²SCAN+rVV10": 0.0, "optB88-vdW": 0.0, "RPBE": 0.0}, {"member": "Ir(CH2CHCH2)3", "note": "As the precursor lands, a ligand already lets go of much of its hold on the metal, so its binding includes that, and its first barriers aren't those of the whole molecule. Whether a search finds such a form is partly chance, and can make similar precursors' binding differ by over 2 eV. The precursor's carbon has no sink in the model's main runs, so any that stays shuts the face, and limits the growth by assumption. A lack of deposition by the precursor alone, or a window's upper end, is therefore no sign that it's stable. In the other limit, if its carbon can also become graphite with no barrier, which may be too easy, the precursor alone first goes on depositing at 200 °C in rev-vdW-DF2. Only bare C atoms and chains become graphite, so any other fragments can jam the face, and delay that by over 100 K.", "rev-vdW-DF2": 0.0, "r²SCAN+rVV10": 0.0, "optB88-vdW": 0.0, "RPBE": 0.0}, {"member": "Ir(CH2CHCHCH2)Cp", "note": "The precursor's carbon has no sink in the model's main runs, so any that stays shuts the face, and limits the growth by assumption. A lack of deposition by the precursor alone, or a window's upper end, is therefore no sign that it's stable. In the other limit, if its carbon can also become graphite with no barrier, which may be too easy, the precursor alone first goes on depositing at 475 °C in rev-vdW-DF2. Only bare C atoms and chains become graphite, so any other fragments can jam the face, and delay that by over 100 K.", "rev-vdW-DF2": 0.0, "r²SCAN+rVV10": 0.0, "optB88-vdW": 0.0, "RPBE": 0.0}, {"member": "Ir(EtCp)(CO)2", "note": "At 575 °C in rev-vdW-DF2 the deposit rises in step with the precursor's dose, though the precursor alone deposits almost nothing. That run has only the shared steps, and may crowd the precursor's own O, N or Si differently, so either result may be false. As the precursor lands, a ligand already lets go of much of its hold on the metal, so its binding includes that, and its first barriers aren't those of the whole molecule. Whether a search finds such a form is partly chance, and can make similar precursors' binding differ by over 2 eV. The precursor's carbon has no sink in the model's main runs, so any that stays shuts the face, and limits the growth by assumption. A lack of deposition by the precursor alone, or a window's upper end, is therefore no sign that it's stable. In the other limit, if its carbon can also become graphite with no barrier, which may be too easy, the precursor alone first goes on depositing at 225 °C in rev-vdW-DF2. Only bare C atoms and chains become graphite, so any other fragments can jam the face, and delay that by over 100 K. Growth counts as self-limited at 300 to 375 °C in rev-vdW-DF2; 325 to 425 °C in optB88-vdW, though it's unlimited at a lower temperature. Only thresholds tell the two apart, so it may still rise in step with the dose. ", "rev-vdW-DF2": 0.0, "r²SCAN+rVV10": 0.0, "optB88-vdW": 0.0, "RPBE": 0.0}, {"member": "Ir(EtCp)(chd)", "note": "The precursor's carbon has no sink in the model's main runs, so any that stays shuts the face, and limits the growth by assumption. A lack of deposition by the precursor alone, or a window's upper end, is therefore no sign that it's stable. In the other limit, if its carbon can also become graphite with no barrier, which may be too easy, the precursor alone first goes on depositing at 350 °C in rev-vdW-DF2. Only bare C atoms and chains become graphite, so any other fragments can jam the face, and delay that by over 100 K.", "rev-vdW-DF2": 0.0, "r²SCAN+rVV10": 0.0, "optB88-vdW": 0.0, "RPBE": 0.0}, {"member": "Ir(EtCp)(cod)", "note": "The precursor's carbon has no sink in the model's main runs, so any that stays shuts the face, and limits the growth by assumption. A lack of deposition by the precursor alone, or a window's upper end, is therefore no sign that it's stable. In the other limit, if its carbon can also become graphite with no barrier, which may be too easy, the precursor alone first goes on depositing at 350 °C in rev-vdW-DF2. Only bare C atoms and chains become graphite, so any other fragments can jam the face, and delay that by over 100 K.", "rev-vdW-DF2": 0.0, "r²SCAN+rVV10": 0.0, "optB88-vdW": 0.0, "RPBE": 0.0}, {"member": "Ir(Me-amd)(CO)2", "note": "The precursor's carbon has no sink in the model's main runs, so any that stays shuts the face, and limits the growth by assumption. A lack of deposition by the precursor alone, or a window's upper end, is therefore no sign that it's stable. In the other limit, if its carbon can also become graphite with no barrier, which may be too easy, the precursor alone first goes on depositing at 175 °C in rev-vdW-DF2. Only bare C atoms and chains become graphite, so any other fragments can jam the face, and delay that by over 100 K. Growth counts as self-limited at 650 °C in RPBE, though it's unlimited at a lower temperature. Only thresholds tell the two apart, so it may still rise in step with the dose.", "rev-vdW-DF2": 0.0, "r²SCAN+rVV10": 0.0, "optB88-vdW": 0.0, "RPBE": 0.0}, {"member": "Ir(MeCp)(chd)", "note": "The precursor's carbon has no sink in the model's main runs, so any that stays shuts the face, and limits the growth by assumption. A lack of deposition by the precursor alone, or a window's upper end, is therefore no sign that it's stable. In the other limit, if its carbon can also become graphite with no barrier, which may be too easy, the precursor alone first goes on depositing at 425 °C in rev-vdW-DF2. Only bare C atoms and chains become graphite, so any other fragments can jam the face, and delay that by over 100 K.", "rev-vdW-DF2": 0.0, "r²SCAN+rVV10": 0.0, "optB88-vdW": 0.0, "RPBE": 0.0}, {"member": "Ir(MeCp)(cod)", "note": "The precursor's carbon has no sink in the model's main runs, so any that stays shuts the face, and limits the growth by assumption. A lack of deposition by the precursor alone, or a window's upper end, is therefore no sign that it's stable. In the other limit, if its carbon can also become graphite with no barrier, which may be too easy, the precursor alone first goes on depositing at 400 °C in rev-vdW-DF2. Only bare C atoms and chains become graphite, so any other fragments can jam the face, and delay that by over 100 K.", "rev-vdW-DF2": 0.0, "r²SCAN+rVV10": 0.0, "optB88-vdW": 0.0, "RPBE": 0.0}, {"member": "Ir(acac)(CO)2", "note": "The precursor's carbon has no sink in the model's main runs, so any that stays shuts the face, and limits the growth by assumption. A lack of deposition by the precursor alone, or a window's upper end, is therefore no sign that it's stable. In the other limit, if its carbon can also become graphite with no barrier, which may be too easy, the precursor alone first goes on depositing at 175 °C in rev-vdW-DF2. Only bare C atoms and chains become graphite, so any other fragments can jam the face, and delay that by over 100 K.", "rev-vdW-DF2": 0.0, "r²SCAN+rVV10": 0.0, "optB88-vdW": 0.0, "RPBE": 0.0}, {"member": "Ir(acac)3", "note": "The precursor's carbon has no sink in the model's main runs, so any that stays shuts the face, and limits the growth by assumption. A lack of deposition by the precursor alone, or a window's upper end, is therefore no sign that it's stable. In the other limit, if its carbon can also become graphite with no barrier, which may be too easy, the precursor alone first goes on depositing at 225 °C in rev-vdW-DF2. Only bare C atoms and chains become graphite, so any other fragments can jam the face, and delay that by over 100 K.", "rev-vdW-DF2": 0.0, "r²SCAN+rVV10": 0.0, "optB88-vdW": 0.0, "RPBE": 0.0}, {"member": "Ir(cod)Cp", "note": "The precursor's carbon has no sink in the model's main runs, so any that stays shuts the face, and limits the growth by assumption. A lack of deposition by the precursor alone, or a window's upper end, is therefore no sign that it's stable. In the other limit, if its carbon can also become graphite with no barrier, which may be too easy, the precursor alone first goes on depositing at 450 °C in rev-vdW-DF2. Only bare C atoms and chains become graphite, so any other fragments can jam the face, and delay that by over 100 K.", "rev-vdW-DF2": 0.0, "r²SCAN+rVV10": 0.0, "optB88-vdW": 0.0, "RPBE": 0.0}, {"member": "Ir(hfac)(CO)2", "note": "The precursor's carbon has no sink in the model's main runs, so any that stays shuts the face, and limits the growth by assumption. A lack of deposition by the precursor alone, or a window's upper end, is therefore no sign that it's stable. In the other limit, if its carbon can also become graphite with no barrier, which may be too easy, the precursor alone still stops up to 650 °C in rev-vdW-DF2. Other residues, or fragments that don't reach bare C, can still shut the face, so that is no sign of stability either.", "rev-vdW-DF2": 0.0, "r²SCAN+rVV10": 0.0, "optB88-vdW": 0.0, "RPBE": 0.0}, {"member": "IrCl(CO)3", "note": "The precursor's carbon has no sink in the model's main runs, so any that stays shuts the face, and limits the growth by assumption. A lack of deposition by the precursor alone, or a window's upper end, is therefore no sign that it's stable. In the other limit, if its carbon can also become graphite with no barrier, which may be too easy, the precursor alone first goes on depositing at 200 °C in rev-vdW-DF2. Only bare C atoms and chains become graphite, so any other fragments can jam the face, and delay that by over 100 K. IrCl3 (which is assumed to be as volatile as IrI3) leaves as fast as its vapour pressure in the model allows at 525 to 625 °C in rev-vdW-DF2; 575 to 650 °C in r²SCAN+rVV10; 550 to 650 °C in optB88-vdW. That rate is an upper bound, and the pressure can be several powers of ten off, so any etching, onset or end of growth there is unsure. At 200 to 250 °C in rev-vdW-DF2; 250 to 300 °C in r²SCAN+rVV10; 200 to 250 °C in optB88-vdW the face grows under a layer of IrCl3*, whose volatility is assumed and whose size is rough, so that growth may be false.", "rev-vdW-DF2": 0.0, "r²SCAN+rVV10": 0.0, "optB88-vdW": 25.0, "RPBE": 0.0}, {"member": "IrCl3", "note": "In rev-vdW-DF2, if it is as volatile as IrI3, IrCl3's dose is over 10,000 times its vapour pressure at 50 to 600 °C, so it would probably just condense there. The model doesn't let it, so any growth there may be false.", "rev-vdW-DF2": 0.0, "r²SCAN+rVV10": 0.0, "optB88-vdW": 0.0, "RPBE": 0.0}, {"member": "IrCp(CO)2", "note": "As the precursor lands, a ligand already lets go of much of its hold on the metal, so its binding includes that, and its first barriers aren't those of the whole molecule. Whether a search finds such a form is partly chance, and can make similar precursors' binding differ by over 2 eV. The precursor's carbon has no sink in the model's main runs, so any that stays shuts the face, and limits the growth by assumption. A lack of deposition by the precursor alone, or a window's upper end, is therefore no sign that it's stable. In the other limit, if its carbon can also become graphite with no barrier, which may be too easy, the precursor alone first goes on depositing at 450 °C in rev-vdW-DF2. Only bare C atoms and chains become graphite, so any other fragments can jam the face, and delay that by over 100 K.", "rev-vdW-DF2": 0.0, "r²SCAN+rVV10": 0.0, "optB88-vdW": 0.0, "RPBE": 0.0}, {"member": "IrF6", "note": "Up to 400 °C the film is etched as IrF4 in only some functionals (325 to 400 °C in RPBE), so that may be their error.", "rev-vdW-DF2": 0.0, "r²SCAN+rVV10": 0.0, "optB88-vdW": 0.0, "RPBE": 0.0}, {"member": "IrH(CO)4", "note": "The precursor's carbon has no sink in the model's main runs, so any that stays shuts the face, and limits the growth by assumption. A lack of deposition by the precursor alone, or a window's upper end, is therefore no sign that it's stable. In the other limit, if its carbon can also become graphite with no barrier, which may be too easy, the precursor alone first goes on depositing at 75 °C in rev-vdW-DF2. Only bare C atoms and chains become graphite, so any other fragments can jam the face, and delay that by over 100 K.", "rev-vdW-DF2": 0.0, "r²SCAN+rVV10": 0.0, "optB88-vdW": 0.0, "RPBE": 0.0}, {"member": "IrH(PF3)4", "note": "Growth counts as self-limited at 400 to 425 °C in r²SCAN+rVV10, though it's unlimited at a lower temperature. Only thresholds tell the two apart, so it may still rise in step with the dose.", "rev-vdW-DF2": 0.0, "r²SCAN+rVV10": 0.0, "optB88-vdW": 0.0, "RPBE": 0.0}], "agreement": {"margin": 25.0, "all methods but RPBE": {"on_each_member's_sign": {"agree": 0, "disagree": 0, "too_close_to_tell": 21}, "on_each_pair's_order": {"agree": 0, "disagree": 0, "too_close_to_tell": 210}}, "all methods": {"on_each_member's_sign": {"agree": 0, "disagree": 0, "too_close_to_tell": 21}, "on_each_pair's_order": {"agree": 0, "disagree": 0, "too_close_to_tell": 210}}, "r²SCAN+rVV10 against rev-vdW-DF2": {"on_each_member's_sign": {"agree": 0, "disagree": 0, "too_close_to_tell": 21}, "on_each_pair's_order": {"agree": 0, "disagree": 0, "too_close_to_tell": 210}, "mean_difference": 0.0, "mean_absolute_difference_as_percent_of_the_mean_size": null, "mean_absolute_difference_in_changes_between_members_as_percent_of_their_mean_size": null}, "optB88-vdW against rev-vdW-DF2": {"on_each_member's_sign": {"agree": 0, "disagree": 0, "too_close_to_tell": 21}, "on_each_pair's_order": {"agree": 0, "disagree": 0, "too_close_to_tell": 210}, "mean_difference": 1.19, "mean_absolute_difference_as_percent_of_the_mean_size": null, "mean_absolute_difference_in_changes_between_members_as_percent_of_their_mean_size": null}, "RPBE against rev-vdW-DF2": {"on_each_member's_sign": {"agree": 0, "disagree": 0, "too_close_to_tell": 21}, "on_each_pair's_order": {"agree": 0, "disagree": 0, "too_close_to_tell": 210}, "mean_difference": 0.0, "mean_absolute_difference_as_percent_of_the_mean_size": null, "mean_absolute_difference_in_changes_between_members_as_percent_of_their_mean_size": null}}}]}